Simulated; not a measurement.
{"formula": "Ca6NiN5", "space_group": "P6_3/mcm", "property": "magnetic ground state among collinear orders", "method": {"name": "r²SCAN", "program": "dft", "known_error": "On insulators without a U in our tests, it told rightly whether a magnet has a net moment or is an antiferromagnet in 124 of 135, missed measured ordered moments by 0.4 μB on average, and gave an order to 9 of 22 that really have none. Its competing phases and elements may have used one too. Put on one zero, their energies agreed within 0.13 meV per atom in nine of ten, but about one magnetic run in fifty ended in another state."}, "notes": ["The moments are spins alone, and a site's is that within a sphere whose radius is about 0.4 of its atom's shortest bond.", "A label such as N2 counts that element's sites, in the structure's order."], "caution": "Some of these results are doubtful; see the notes after them.", "values": {"magnetic_order": "antiferromagnetic", "kind_of_order_is_decided_in_this_method": true, "net_moment_μB_per_formula_unit": 0.0, "site_moments_μB": {"Ni": [0.43, -0.43], "N2": [0.09, -0.09]}, "list_of_orders": [{"order": "spins opposed in half of the Ni–Ni pairs at 6.11 Å and 2/3 at 6.16 Å", "energy_meV_per_magnetic_atom": -7.7}, {"order": "the ground state's order (spins opposed in all of the Ni–Ni pairs at 6.11 Å and 2/3 at 6.16 Å)", "energy_meV_per_magnetic_atom": -7.4}, {"order": "spins opposed in none of the Ni–Ni pairs at 6.11 Å and 2/3 at 6.16 Å", "energy_meV_per_magnetic_atom": -5.6}, {"order": "spins opposed in all of the Ni–Ni pairs at 6.11 Å and none at 6.16 Å", "energy_meV_per_magnetic_atom": -0.8}, {"order": "parallel spins", "energy_meV_per_magnetic_atom": 0}]}, "structure": {"cell": {"a": 6.166, "c": 12.215}, "sites": [["Ca", "12k", 0.3944, 0, 0.1208], ["Ni", "2a", 0, 0, 0.25], ["N", "4d", "1/3", "2/3", 0], ["N", "6g", 0.7101, 0, 0.25]], "relaxed_in": "r²SCAN", "starting_structure": "a guess, made by putting other elements into another crystal's structure, and relaxing or resizing it with learned potentials"}, "ground_state": {"method": "r²SCAN", "program": "dft", "energy_above_hull_meV_per_atom": 49}, "notes_on_the_results": {"notes": ["By their coarse meshes of k-points, the list's energies can be several meV off.", "Spins are opposed in all of the Ni–Ni pairs at 6.11 Å and in 2/3 at 6.17 Å. The spins form alternating (102) layers, 4.0 Å apart. With its spins parallel, the net moment is 1.00 μB per formula unit, which counts the spin outside the spheres too.", "This is the lowest state found from nine collinear starts. The list's distances and energies, per Ni, are from rougher runs with fewer k-points, on the structure to which parallel spins first relaxed. With the two compared states relaxed and with the full k-points, this state lies 13.3 meV per Ni below parallel spins. The order that is lowest in the list ends 0.5 meV per Ni above this one. The list leaves out further states, from −0.5 up. In the list, the states at −0.8 and 0 are metals.", "The starting structure's symmetry leaves electrons in a partly filled degenerate level, which this order's lower symmetry splits. Parallel spins weren't found with the same distortion, so the small difference between the two may hold more than a coupling of the spins.", "In its magnetic order, a distortion strains the crystal by up to 0.7% and shifts atoms by up to 0.07 Å, which is averaged out in the structure that is given.", "Without a U, the gap in r²SCAN of a compound with moments on an open d shell can be several times too narrow."]}}